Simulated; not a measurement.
{"material": "amorphous Si₃₉Mg₃₇Sr₂₄ oxynitride with 21% N", "family": "silicate, aluminate and oxynitride glasses", "design": {"Al": 0, "Mg": 37, "Sr": 24, "La": 0, "Y": 0, "Sc": 0, "Ta": 0, "Ti": 0, "nitrogen": 21}, "nominal_atomic_percent": {"Si": 17.27, "Mg": 16.39, "Sr": 10.63, "O": 44.01, "N": 11.7}, "method": "One small cell of this glass, which a learned potential quenched from the melt. r²SCAN in the DFT code relaxed the atoms without spin, in a cell whose volume the potential had set, and HSE06 was run on the result. A gap lies between a cell's highest filled and lowest empty levels at Γ, so tail and defect states count. The formation energy is from the elements' crystals and O₂ and N₂ molecules, with no correction. The quench is many orders of magnitude faster than any real melt's, and the glass has no hydrogen or pores, so a deposited film may be denser or lighter. This composition may crystallise, unmix or lose nitrogen when it is really melted.", "check_against_measurements": "None of these values has been checked against measurements.", "atoms_in_the_cell": {"Mg": 13, "N": 10, "O": 36, "Si": 15, "Sr": 8}, "shows_crystalline_order": false, "formation_energy_ev_per_atom": -2.597, "r2scan_gap_ev": 3.039, "hse06_gap_ev": 3.898, "relaxation": {"converged": true, "steps": 7, "energy_change_ev": -0.122, "largest_force_left_ev_per_angstrom": 0.05}, "structure_from_the_learned_potential": {"cubic_cell_side_angstrom": 10.305, "positions_angstrom": {"Mg": [[5.094, 9.281, 9.551], [8.487, 9.453, 9.835], [5.646, 5.681, 7.936], [3.945, 0.162, 2.529], [9.898, 6.463, 3.702], [4.719, 7.817, 6.544], [0.546, 4.623, 10.098], [5.136, 3.633, 9.916], [4.145, 7.163, 3.523], [1.037, 2.924, 4.873], [7.569, 9.04, 7.142], [8.228, 3.652, 5.788], [6.818, 1.342, 8.052]], "N": [[3.195, 6.945, 1.436], [3.485, 9.722, 6.315], [2.813, 3.954, 5.7], [0.713, 6.814, 7.211], [1.379, 4.248, 8.153], [0.518, 7.875, 2.335], [0.189, 6.707, 10.028], [2.037, 4.241, 1.17], [3.246, 10.201, 9.085], [9.082, 5.393, 8.038]], "O": [[2.282, 9.592, 1.171], [5.062, 0.578, 4.181], [6.753, 4.828, 9.371], [6.011, 1.917, 9.816], [2.704, 2.02, 7.584], [3.542, 5.154, 3.403], [7.16, 4.631, 4.421], [8.078, 0.649, 0.907], [6.18, 6.353, 6.187], [4.729, 4.765, 1.122], [9.336, 9.888, 4.334], [1.65, 1.676, 0.408], [0.466, 1.267, 5.796], [5.101, 1.161, 6.944], [8.81, 8.172, 8.324], [6.047, 6.952, 3.51], [9.139, 3.552, 10.013], [8.337, 7.074, 4.68], [3.491, 6.755, 5.421], [8.506, 2.105, 4.613], [8.428, 0.487, 6.75], [0.394, 10.102, 9.652], [10.112, 4.201, 5.855], [9.117, 5.787, 1.959], [4.901, 7.44, 8.509], [2.991, 8.763, 3.353], [1.256, 5.956, 4.438], [6.453, 2.321, 2.045], [6.808, 9.817, 8.798], [5.504, 10.163, 1.227], [0.733, 2.459, 2.838], [7.845, 3.065, 7.693], [8.454, 8.15, 1.044], [6.093, 9.143, 5.807], [4.151, 4.293, 8.207], [3.297, 2.015, 2.431]], "Si": [[9.767, 7.139, 1.189], [9.241, 0.846, 5.36], [4.951, 0.013, 5.676], [9.821, 6.943, 8.458], [0.292, 5.131, 7.129], [2.816, 3.686, 7.401], [8.191, 4.202, 8.846], [3.519, 0.59, 7.568], [3.278, 5.259, 1.695], [6.944, 6.238, 4.738], [1.977, 2.648, 1.749], [1.926, 0.136, 10.098], [2.694, 5.418, 4.875], [2.158, 8.136, 2.036], [6.503, 1.173, 0.898]], "Sr": [[2.626, 6.741, 9.029], [10.18, 0.095, 2.079], [1.391, 8.556, 5.417], [7.158, 9.252, 3.437], [6.674, 6.31, 1.125], [5.048, 3.079, 3.798], [0.051, 1.84, 8.201], [8.636, 3.285, 2.341]]}}, "structure_relaxed_by_dft": {"cubic_cell_side_angstrom": 10.305, "positions_angstrom": {"Mg": [[5.094, 9.268, 9.548], [8.427, 9.402, 9.818], [5.653, 5.689, 7.948], [3.946, 0.164, 2.518], [9.905, 6.44, 3.738], [4.73, 7.817, 6.582], [0.538, 4.602, 10.113], [5.129, 3.617, 9.895], [4.155, 7.172, 3.538], [1.049, 2.915, 4.869], [7.572, 8.995, 7.11], [8.244, 3.718, 5.821], [6.815, 1.317, 8.039]], "N": [[3.219, 6.933, 1.447], [3.475, 9.717, 6.335], [2.804, 3.952, 5.681], [0.709, 6.799, 7.231], [1.346, 4.219, 8.127], [0.521, 7.883, 2.317], [0.135, 6.674, 10.021], [2.028, 4.25, 1.206], [3.316, 10.264, 9.102], [9.047, 5.369, 7.971]], "O": [[2.328, 9.589, 1.165], [5.059, 0.572, 4.175], [6.752, 4.821, 9.379], [6.024, 1.906, 9.818], [2.695, 2.017, 7.548], [3.595, 5.153, 3.411], [7.165, 4.679, 4.439], [8.089, 0.627, 0.834], [6.22, 6.394, 6.222], [4.739, 4.728, 1.138], [9.32, 9.966, 4.291], [1.629, 1.669, 0.438], [0.415, 1.308, 5.816], [5.107, 1.155, 6.934], [8.784, 8.15, 8.331], [6.067, 6.984, 3.528], [9.122, 3.563, 10.024], [8.351, 7.12, 4.715], [3.545, 6.739, 5.44], [8.459, 2.156, 4.656], [8.402, 0.462, 6.735], [0.469, 10.079, 9.601], [10.13, 4.262, 5.765], [9.095, 5.804, 2.003], [4.871, 7.419, 8.551], [2.989, 8.766, 3.353], [1.329, 6.023, 4.388], [6.491, 2.261, 2.073], [6.782, 9.788, 8.756], [5.533, 10.138, 1.224], [0.718, 2.449, 2.844], [7.849, 3.032, 7.703], [8.432, 8.139, 1.053], [6.068, 9.138, 5.797], [4.135, 4.286, 8.198], [3.293, 2.016, 2.455]], "Si": [[9.753, 7.13, 1.194], [9.205, 0.883, 5.357], [4.934, 0.008, 5.67], [9.78, 6.909, 8.444], [0.271, 5.126, 7.097], [2.799, 3.684, 7.381], [8.183, 4.188, 8.838], [3.532, 0.609, 7.565], [3.292, 5.246, 1.715], [6.965, 6.281, 4.766], [1.973, 2.65, 1.769], [1.971, 0.147, 10.095], [2.729, 5.427, 4.869], [2.169, 8.131, 2.035], [6.527, 1.16, 0.889]], "Sr": [[2.584, 6.71, 9.048], [10.185, 0.094, 2.033], [1.381, 8.529, 5.431], [7.175, 9.26, 3.423], [6.624, 6.346, 1.111], [5.076, 3.09, 3.805], [0.041, 1.823, 8.214], [8.632, 3.334, 2.396]]}}, "run_times": ["a learned potential's quench at 7 K/ps in LAMMPS, 4 melts to a run, 4 runs (395 to 404 atoms): 3,523 to 4,162 s each on 4 vCPUs (AMD EPYC).", "a learned potential's quench of 6 small cells in LAMMPS (81 atoms): 258 s on 4 vCPUs (AMD EPYC).", "r²SCAN relaxation, 6 runs (77 to 83 atoms): 19 to 67 s each on 16 vCPUs (AMD EPYC, Intel Xeon).", "r²SCAN single point, 6 runs (77 to 83 atoms): 6 to 13 s each on 16 vCPUs (AMD EPYC, Intel Xeon).", "HSE06 single point, 6 runs (77 to 83 atoms): 12 to 24 s each on 16 vCPUs (AMD EPYC)."]}